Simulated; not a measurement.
{"material": "P-4m2 HgCdTe₂(100) [zincblende (110)] on I4/mmm Sr₂ZnN₂(001)", "family": "junctions of semiconductors and insulators", "design": {"substrate": "Sr2ZnN2", "film": "HgCdTe2", "fit": 1}, "method": "One abrupt interface between two stoichiometric slabs in vacuum, at 0 K, with the film strained to the substrate. Indices are on the axes of each space group's standard setting. Each crystal was relaxed beforehand in r²SCAN+rVV10 in VASP. The learned potential PET-MAD ranked its faces and endings, and with D3 chose the arrangement, and but for magnetic metals and some other magnets set the film's thinning and inner displacements and each slab's far face, which DFT holds as they are. r²SCAN+rVV10 in our DFT code (PAW, 480 eV, dipole correction) relaxed up to 6 Å on each side of the interface, and the same atoms of each slab alone, for up to three pairs of endings. The values are those of the pair with the highest work of separation less the cost of its two cuts, which is the potential's less what the bare slabs gain in DFT. Band edges are those of the unstrained bulk crystals in HSE06, plus any spin–orbit shift from r²SCAN in VASP, lined up by the atoms' potentials in each slab's middle, and followed to the interface along any field there.", "check_against_measurements": {"summary": "The valence offsets were compared with published measurements on 103 pairs, whatever face was measured, and the conduction offsets on 40, many of them derived from measured gaps. They were 0.91 and 0.93 eV off (root mean square). Half of the valence offsets were within 0.38 eV, but 19 missed by over 1 eV, and the worst by 3.9 eV. Sorted afterwards, those with a face that is said to be made neutral by a partly filled plane, or with a warning of a field, did no better than predicting no change, and those with a gap of over 6 eV were about 1.2 eV off. The work and the dipole are unchecked. About a fifth of the library was added after this comparison: most of its magnets, ordered alloys and semimetals, every crystal of over 24 atoms, and those with Pr, Nd or a noble gas.", "properties": {"valence offset": {"bar": "missed, with a mean error in a change of 0.92 eV, against a bar of 0.35 and 1.76 for predicting no change", "least_change_taken_as_resolved": "0.95 eV"}, "conduction offset": {"bar": "missed, with a mean error in a change of 0.70 eV, against a bar of 0.35 and 1.42 for predicting no change", "least_change_taken_as_resolved": "0.95 eV"}}}, "known_limit": "Our DFT code often warns that a k-mesh, which is shifted off Γ, lacks the crystal's symmetry. For 107 bulk crystals with that warning, the HSE06 gaps were within 0.1 eV of VASP's. Its effect on the slabs is untested.", "warnings": ["Spin–orbit coupling may close or invert HgCdTe₂'s gap, which these edges don't allow for, so they may be out by a few tenths of an eV.", "Under this face, HgCdTe₂'s ordered cell has planes with unlike shares of Hg and Cd, where a random alloy's are alike. So its bare levels and the values belong to this ordering and ending, and needn't be the alloy's.", "HgCdTe₂ is a small ordered cell, which stands for a crystal whose mixed atoms are usually disordered. Its gap and band edges may differ from a random one's by a few tenths of an eV.", "Nothing tests how far the two crystals would react in time, or whether this interface could be grown. Other faces, endings or oxygen contents can give very different values."], "caution": "Some of these results are doubtful; see the notes after them.", "substrate": {"formula": "Sr2ZnN2", "space_group": "I4/mmm", "lattice_lengths_A": [3.841, 3.841, 12.784], "face": "(001)", "cells_in_the_ending": 1, "outer_planes_before_relaxing": "SrN, Zn at 2.0 Å", "on_the_relaxed_bare_face": "each element's outermost atom lies at a depth of 0.0 Å for Sr, 0.2 Å for N and 2.1 Å for Zn", "hse06_gap_eV": 1.62, "r2scan_rvv10_gap_without_spin_orbit_coupling_eV": 1.08, "spin_orbit_coupling_included": true, "bare_ionisation_energy_eV": 2.22, "bare_electron_affinity_eV": 0.6}, "film": {"formula": "HgCdTe2", "space_group": "P-4m2", "lattice_lengths_A": [4.609, 4.609, 6.555], "face": "(100)", "cells_in_the_ending": 1, "outer_planes_before_relaxing": "CdTe, HgTe at 2.3 Å", "on_the_relaxed_bare_face": "each element's outermost atom lies at a depth of 0.0 Å for Te, 0.8 Å for Cd and 2.5 Å for Hg", "note": "The lattice lengths are the unstrained crystal's, and the bare levels the strained film's.", "hse06_gap_eV": 0.43, "r2scan_rvv10_gap_without_spin_orbit_coupling_eV": 0.29, "spin_orbit_coupling_included": true, "bare_ionisation_energy_eV": 5.09, "bare_electron_affinity_eV": 4.66}, "fit": "3 cells of HgCdTe₂(100) on 6 of Sr₂ZnN₂(001), with [011] along [010], in 88.5 Å² and 180 atoms; the film is strained by +1.9% and −4.1% in the plane and +1.4% along its normal", "values": {"valence_offset_eV": -0.68, "conduction_offset_eV": -1.87, "work_of_separation_J_per_m2": 0.56, "shortest_distance_across_A": 2.18, "interface_dipole_eV": 2.19, "alignment": "a broken gap (type III), with the lower conduction edge in HgCdTe₂ and the higher valence edge in Sr₂ZnN₂"}, "standard_errors": {"valence_offset_eV": 0.2, "conduction_offset_eV": 0.2, "interface_dipole_eV": 0.2}, "definitions": {"valence_offset_eV": "The film's valence edge less the substrate's.", "conduction_offset_eV": "The film's conduction edge less the substrate's.", "work_of_separation_J_per_m2": "The energy to part the interface into two relaxed slabs, with the film still strained.", "shortest_distance_across_A": "The shortest distance between an atom of the substrate and one of the film.", "interface_dipole_eV": "How far joining raises the film's levels against the substrate's, from where a common vacuum level puts them.", "standard_errors": "Rough allowances for tied endings, a field in a slab, charge in r²SCAN's bands or a semimetal's gap on the k-mesh. They aren't statistical, and leave out the method's own error."}, "search": ["the learned potential PET-MAD, with D3's dispersion, relaxed 32 placings of 2 pairs of endings, and has a work of separation of 0.60 J/m² for this one", "Sr₂ZnN₂ ends, before relaxing and in one cell of its face, in SrN, Zn at 2.0 Å", "HgCdTe₂ ends, before relaxing and in one cell of its face, in CdTe, HgTe at 2.3 Å", "HgCdTe₂'s indices are on its ordered cell's axes, and its (100) is the (110) face of its parent zincblende"], "other_endings": ["in the same DFT with HgCdTe₂ ending in HgTe, CdTe at 2.3 Å, which ranks 0.05 J/m² behind: valence offset −0.50 eV, conduction offset −1.69 eV, dipole +2.47 eV and work of separation 0.51 J/m², with a bare ionisation energy of 5.19 eV for HgCdTe₂ and Hg–N nearest across (its joined cell's furthest atom, of Hg, moved 1.17 Å; less sure, for charge in r²SCAN's own bands and states deep in a bare slab's gap)"], "bonding": "shortest distance across 2.18 Å (Cd–N, the film's atom first); contacts within 1.17 times their covalent radii and 0.7 Å of both atoms' shortest: Cd–N 2.3 per nm² at 2.18–2.20 Å, Te–Sr 6.8 per nm² at 3.28–3.74 Å, Cd–Sr 1.1 per nm² at 3.93 Å", "structure": {"cell_A": [[7.682, 0.0, 0.0], [0.0, 11.524, 0.0], [0.0, 0.0, 60.48]], "symbols": "Sr N Zn N Sr Sr N Zn N Sr Sr N Zn N Sr Sr N Zn N Sr Sr N Zn N Sr Sr N Zn N Sr Sr N Zn N Sr Sr N Zn N Sr Sr N Zn N Sr Sr N Zn N Sr Sr N Zn N Sr Sr N Zn N Sr Sr N Zn N Sr Sr N Zn N Sr Sr N Zn N Sr Sr N Zn N Sr Sr N Zn N Sr Sr N Zn N Sr Sr N Zn N Sr Sr N Zn N Sr Sr N Zn N Sr Sr N Zn N Sr Sr N Zn N Sr Sr N Zn N Sr Hg Te Cd Te Hg Te Cd Te Hg Te Cd Te Hg Te Cd Te Hg Te Cd Te Hg Te Cd Te Hg Te Cd Te Hg Te Cd Te Hg Te Cd Te Hg Te Cd Te Hg Te Cd Te Hg Te Cd Te Hg Te Cd Te Hg Te Cd Te Hg Te Cd Te", "substrate_atoms": 120, "positions_from_the_learned_potential_A": [[3.85, 3.84, 6.64], [1.92, 1.92, 6.93], [1.92, 1.92, 8.75], [1.92, 1.92, 10.57], [3.84, 3.84, 10.76], [1.92, 1.92, 13.1], [3.84, 3.84, 13.3], [3.84, 3.84, 15.12], [3.84, 3.84, 16.95], [1.92, 1.92, 17.15], [3.84, 3.84, 19.49], [1.92, 1.92, 19.69], [1.92, 1.92, 21.51], [1.92, 1.92, 23.34], [3.84, 3.84, 23.54], [1.93, 1.94, 25.94], [3.83, 3.85, 26.38], [0.23, 0.08, 28.17], [0.6, 0.02, 30.0], [2.68, 1.48, 30.34], [3.85, 7.68, 6.64], [1.92, 5.76, 6.93], [1.92, 5.76, 8.75], [1.92, 5.76, 10.57], [3.84, 7.68, 10.76], [1.92, 5.76, 13.1], [3.84, 7.68, 13.3], [3.84, 7.68, 15.12], [3.84, 7.68, 16.95], [1.92, 5.76, 17.15], [3.84, 7.68, 19.49], [1.92, 5.76, 19.69], [1.92, 5.76, 21.51], [1.92, 5.76, 23.34], [3.84, 7.68, 23.54], [1.92, 5.77, 25.9], [3.82, 7.64, 25.95], [7.51, 4.0, 27.66], [6.99, 4.48, 29.27], [1.32, 5.61, 30.07], [3.85, 0.0, 6.64], [1.92, 9.6, 6.93], [1.92, 9.6, 8.75], [1.92, 9.6, 10.57], [3.84, 11.52, 10.76], [1.92, 9.6, 13.1], [3.84, 11.52, 13.3], [3.84, 11.52, 15.12], [3.84, 11.52, 16.95], [1.92, 9.6, 17.15], [3.84, 11.52, 19.49], [1.92, 9.6, 19.69], [1.92, 9.6, 21.51], [1.92, 9.6, 23.34], [3.84, 11.52, 23.54], [1.92, 9.61, 25.92], [3.78, 11.45, 25.92], [7.64, 7.73, 27.9], [7.64, 7.82, 29.71], [1.92, 9.22, 30.37], [0.01, 3.84, 6.64], [5.77, 1.92, 6.93], [5.76, 1.92, 8.75], [5.76, 1.92, 10.57], [7.68, 3.84, 10.76], [5.76, 1.92, 13.1], [7.68, 3.84, 13.3], [7.68, 3.84, 15.12], [7.68, 3.84, 16.95], [5.76, 1.92, 17.15], [7.68, 3.84, 19.49], [5.76, 1.92, 19.69], [5.76, 1.92, 21.51], [5.76, 1.92, 23.34], [7.68, 3.84, 23.54], [5.78, 1.92, 25.98], [0.06, 3.76, 25.9], [4.04, 0.11, 27.69], [4.66, 0.57, 29.28], [6.05, 2.41, 30.14], [0.01, 7.68, 6.64], [5.77, 5.76, 6.93], [5.76, 5.76, 8.75], [5.76, 5.76, 10.57], [7.68, 7.68, 10.76], [5.76, 5.76, 13.1], [7.68, 7.68, 13.3], [7.68, 7.68, 15.12], [7.68, 7.68, 16.95], [5.76, 5.76, 17.15], [7.68, 7.68, 19.49], [5.76, 5.76, 19.69], [5.76, 5.76, 21.51], [5.76, 5.76, 23.34], [7.68, 7.68, 23.54], [5.73, 5.78, 25.93], [7.66, 7.67, 26.07], [3.79, 3.91, 28.22], [3.61, 3.96, 30.09], [5.47, 6.23, 30.18], [0.01, 0.0, 6.64], [5.77, 9.6, 6.93], [5.76, 9.6, 8.75], [5.76, 9.6, 10.57], [7.68, 11.52, 10.76], [5.76, 9.6, 13.1], [7.68, 11.52, 13.3], [7.68, 11.52, 15.12], [7.68, 11.52, 16.95], [5.76, 9.6, 17.15], [7.68, 11.52, 19.49], [5.76, 9.6, 19.69], [5.76, 9.6, 21.51], [5.76, 9.6, 23.34], [7.68, 11.52, 23.54], [5.78, 9.6, 25.88], [0.01, 0.01, 26.35], [3.86, 7.83, 27.75], [3.99, 8.16, 29.48], [5.85, 9.86, 29.82], [3.86, 0.74, 53.03], [1.48, 11.04, 53.84], [0.42, 0.33, 51.35], [5.47, 10.87, 51.24], [4.21, 0.41, 48.94], [1.58, 10.93, 48.93], [0.35, 0.38, 46.6], [5.42, 10.89, 46.6], [4.21, 0.41, 44.27], [1.58, 10.93, 44.26], [0.35, 0.38, 41.92], [5.42, 10.89, 41.93], [4.21, 0.41, 39.59], [1.58, 10.93, 39.59], [0.35, 0.38, 37.25], [5.42, 10.89, 37.25], [3.94, 0.55, 35.22], [1.36, 10.99, 34.68], [0.08, 0.31, 32.16], [5.0, 11.17, 32.66], [6.42, 4.58, 53.03], [4.04, 3.36, 53.84], [2.98, 4.17, 51.35], [0.35, 3.18, 51.24], [6.77, 4.25, 48.94], [4.14, 3.24, 48.93], [2.91, 4.22, 46.6], [0.3, 3.21, 46.6], [6.77, 4.25, 44.27], [4.14, 3.24, 44.26], [2.91, 4.22, 41.92], [0.3, 3.21, 41.93], [6.77, 4.25, 39.59], [4.14, 3.24, 39.59], [2.91, 4.22, 37.25], [0.3, 3.21, 37.25], [6.88, 4.02, 34.85], [4.16, 3.31, 34.82], [3.35, 4.18, 32.27], [0.53, 3.19, 32.55], [1.3, 8.42, 53.03], [6.6, 7.2, 53.84], [5.54, 8.01, 51.35], [2.91, 7.03, 51.24], [1.65, 8.09, 48.94], [6.7, 7.08, 48.93], [5.47, 8.06, 46.6], [2.86, 7.05, 46.6], [1.65, 8.09, 44.27], [6.7, 7.08, 44.26], [5.47, 8.06, 41.92], [2.86, 7.05, 41.93], [1.65, 8.09, 39.59], [6.7, 7.08, 39.59], [5.47, 8.06, 37.25], [2.86, 7.05, 37.25], [1.56, 8.22, 35.09], [6.72, 6.98, 34.93], [5.03, 8.53, 33.43], [2.82, 6.99, 32.75]], "relaxed_positions_A": [[3.85, 3.84, 6.64], [1.92, 1.92, 6.93], [1.92, 1.92, 8.75], [1.92, 1.92, 10.57], [3.84, 3.84, 10.76], [1.92, 1.92, 13.1], [3.84, 3.84, 13.3], [3.84, 3.84, 15.12], [3.84, 3.84, 16.95], [1.92, 1.92, 17.15], [3.84, 3.84, 19.49], [1.92, 1.92, 19.69], [1.92, 1.92, 21.51], [1.92, 1.92, 23.34], [3.84, 3.84, 23.54], [1.93, 1.94, 25.93], [3.84, 3.85, 26.41], [0.19, 0.06, 28.19], [0.54, -0.02, 30.03], [2.56, 1.55, 30.25], [3.85, 7.68, 6.64], [1.92, 5.76, 6.93], [1.92, 5.76, 8.75], [1.92, 5.76, 10.57], [3.84, 7.68, 10.76], [1.92, 5.76, 13.1], [3.84, 7.68, 13.3], [3.84, 7.68, 15.12], [3.84, 7.68, 16.95], [1.92, 5.76, 17.15], [3.84, 7.68, 19.49], [1.92, 5.76, 19.69], [1.92, 5.76, 21.51], [1.92, 5.76, 23.34], [3.84, 7.68, 23.54], [1.92, 5.78, 25.88], [3.83, 7.67, 25.97], [7.58, 3.97, 27.68], [7.17, 4.39, 29.35], [1.47, 5.71, 29.98], [3.85, 0.0, 6.64], [1.92, 9.6, 6.93], [1.92, 9.6, 8.75], [1.92, 9.6, 10.57], [3.84, 11.52, 10.76], [1.92, 9.6, 13.1], [3.84, 11.52, 13.3], [3.84, 11.52, 15.12], [3.84, 11.52, 16.95], [1.92, 9.6, 17.15], [3.84, 11.52, 19.49], [1.92, 9.6, 19.69], [1.92, 9.6, 21.51], [1.92, 9.6, 23.34], [3.84, 11.52, 23.54], [1.93, 9.62, 25.91], [3.8, 11.48, 25.93], [7.64, 7.74, 27.9], [7.63, 7.83, 29.73], [1.91, 9.25, 30.35], [0.01, 3.84, 6.64], [5.77, 1.92, 6.93], [5.76, 1.92, 8.75], [5.76, 1.92, 10.57], [7.68, 3.84, 10.76], [5.76, 1.92, 13.1], [7.68, 3.84, 13.3], [7.68, 3.84, 15.12], [7.68, 3.84, 16.95], [5.76, 1.92, 17.15], [7.68, 3.84, 19.49], [5.76, 1.92, 19.69], [5.76, 1.92, 21.51], [5.76, 1.92, 23.34], [7.68, 3.84, 23.54], [5.79, 1.93, 25.95], [0.04, 3.78, 25.91], [4.01, 0.1, 27.71], [4.54, 0.47, 29.37], [6.03, 2.36, 30.12], [0.01, 7.68, 6.64], [5.77, 5.76, 6.93], [5.76, 5.76, 8.75], [5.76, 5.76, 10.57], [7.68, 7.68, 10.76], [5.76, 5.76, 13.1], [7.68, 7.68, 13.3], [7.68, 7.68, 15.12], [7.68, 7.68, 16.95], [5.76, 5.76, 17.15], [7.68, 7.68, 19.49], [5.76, 5.76, 19.69], [5.76, 5.76, 21.51], [5.76, 5.76, 23.34], [7.68, 7.68, 23.54], [5.74, 5.79, 25.92], [7.67, 7.67, 26.08], [3.82, 3.92, 28.24], [3.75, 3.93, 30.14], [5.57, 6.15, 30.18], [0.01, 0.0, 6.64], [5.77, 9.6, 6.93], [5.76, 9.6, 8.75], [5.76, 9.6, 10.57], [7.68, 11.52, 10.76], [5.76, 9.6, 13.1], [7.68, 11.52, 13.3], [7.68, 11.52, 15.12], [7.68, 11.52, 16.95], [5.76, 9.6, 17.15], [7.68, 11.52, 19.49], [5.76, 9.6, 19.69], [5.76, 9.6, 21.51], [5.76, 9.6, 23.34], [7.68, 11.52, 23.54], [5.77, 9.6, 25.87], [0.01, 0.02, 26.37], [3.84, 7.78, 27.78], [3.92, 7.99, 29.55], [5.79, 9.8, 29.84], [3.84, 0.75, 53.07], [1.46, 11.06, 53.89], [0.39, 0.35, 51.4], [5.44, 10.88, 51.29], [4.19, 0.43, 48.99], [1.55, 10.94, 48.98], [0.33, 0.4, 46.64], [5.4, 10.91, 46.65], [4.19, 0.43, 44.31], [1.55, 10.94, 44.31], [0.33, 0.4, 41.97], [5.4, 10.91, 41.97], [4.19, 0.43, 39.64], [1.55, 10.94, 39.63], [0.33, 0.4, 37.3], [5.4, 10.91, 37.3], [3.92, 0.53, 35.23], [1.32, 11.0, 34.75], [0.04, 0.3, 32.15], [4.98, 11.14, 32.71], [6.4, 4.6, 53.07], [4.02, 3.38, 53.89], [2.95, 4.19, 51.4], [0.32, 3.2, 51.29], [6.75, 4.27, 48.99], [4.11, 3.26, 48.98], [2.89, 4.24, 46.64], [0.28, 3.22, 46.65], [6.75, 4.27, 44.31], [4.11, 3.26, 44.31], [2.89, 4.24, 41.97], [0.28, 3.22, 41.97], [6.75, 4.27, 39.64], [4.11, 3.26, 39.63], [2.89, 4.24, 37.3], [0.28, 3.22, 37.3], [6.84, 3.98, 34.86], [4.11, 3.32, 34.87], [3.33, 4.18, 32.26], [0.5, 3.2, 32.59], [1.28, 8.44, 53.07], [6.58, 7.22, 53.89], [5.51, 8.03, 51.4], [2.88, 7.04, 51.29], [1.63, 8.11, 48.99], [6.68, 7.1, 48.98], [5.45, 8.08, 46.64], [2.84, 7.07, 46.65], [1.63, 8.11, 44.31], [6.68, 7.1, 44.31], [5.45, 8.08, 41.97], [2.84, 7.07, 41.97], [1.63, 8.11, 39.64], [6.68, 7.1, 39.63], [5.45, 8.08, 37.3], [2.84, 7.07, 37.3], [1.57, 8.24, 35.07], [6.72, 6.97, 35.02], [5.04, 8.5, 33.47], [2.81, 7.01, 32.81]], "largest_force_eV_per_A": 0.042}, "notes_on_the_results": {"warnings": ["Alone, the slab of Sr₂ZnN₂ has states deep in its gap, as a face that isn't fully reconstructed does. Its bare levels, the dipole and the work may therefore be far from a real surface's, and so may the line-up where the crystals hardly bond.", "In r²SCAN's narrower gaps the two crystals' bands overlap, so charge that passes between them may make the offsets too small."]}, "run_times": ["structure search with the learned potential PET-MAD and D3 (180 atoms): 383 s on 16 vCPUs (AMD EPYC).", "r²SCAN+rVV10 potentials and edges of a bulk crystal in our DFT code, 2 runs (4 to 5 atoms): 4 s each on 16 vCPUs (AMD EPYC).", "HSE06 band edges of a bulk crystal in our DFT code, 2 runs (4 to 5 atoms): 6 to 8 s each on 16 vCPUs (AMD EPYC).", "r²SCAN+rVV10 relaxation of a slab in our DFT code, 5 runs (60 to 180 atoms): 60 to 1,300 s each on 16 vCPUs (Intel Xeon).", "r²SCAN+rVV10 single point of a slab in our DFT code, 5 runs (60 to 180 atoms): 74 to 800 s each on 16 vCPUs (Intel Xeon)."]}